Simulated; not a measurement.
{"subject": "Segregation of P to the Σ27 (115)[1-10] symmetric tilt boundary of Cu (fcc)", "series": ["Guests at the Σ27 (115)[1-10] symmetric tilt boundary of Cu (fcc), in which the guest changes", "P at the grain boundaries of Cu (fcc), in which the boundary changes", "P at the Σ27 (115)[1-10] symmetric tilt boundary of fcc metals, in which the host changes"], "method": "Plane-wave PAW r²SCAN, at a cutoff of 450 eV, with no spin–orbit coupling, zero-point energy or entropy. The periodic cell has 216 sites and one guest for every 1.00 nm² of the boundary, 7.6 Å from its images. Its size is fixed, and its second boundary, whose atoms are held, is 12.5 Å away. The learned potential PET-MAD proposed forms at the boundary from 68 starts. r²SCAN relaxed 8 of those forms, mostly the likeliest to be lowest. The perfect crystal, in a cell of 108 sites, was searched likewise. The starts had the guest both on sites and in holes, and an atom that it replaces goes to the perfect crystal. A guest beside a vacancy wasn't tried, and a large one may lie lower there. Relaxations ran to 0.015 eV/Å, looser than the program's default, on 3 k-points with a Gaussian smearing of 0.25 eV. Each energy is a single point on 24 k-points, at a smearing of 0.15 eV, with a search for lower electronic states, extrapolated to no smearing. In those the program solves a few k-points and interpolates to the rest, which isn't its default, and the search's trials take a coarser mesh. The other cells' meshes are about as dense. The other methods are such single points on r²SCAN's lowest structures, scaled to their own volume of Cu: PBEsol (360 eV, lengths × 0.9964) and RPBE (360 eV, lengths × 1.0269). Neighbours are an element's atoms up to 1.25 times as far as its nearest. A segregation energy is a form's energy less that of the guest's lowest form in the perfect crystal, so a negative one means that the boundary binds it. Whether the guest would dissolve or precipitate isn't tested.", "known_errors": "In our tests on 14 cases in metals, twice the area moved the lowest segregation energy by 0.04 eV on average (6% of the mean size, and at most 0.20 eV), and the change in the work of separation by 0.05 eV on average (5% of the mean size, and at most 0.39 eV). Harder searches on other potentials found a form over 0.05 eV lower, in the bulk or at the boundary, in none of 40 random cases, and on the faces in 1 of 40.", "lab_check": "This sort missed its lab check, of segregation energies in metals. Differences between guests' enthalpies in one metal were off by 0.43 eV, or 139% of their measured size. The median of three of our higher-energy boundaries stood for a polycrystal. Ours is the lowest site's energy at 0 K, while a measurement is made hot, and averages over many sites.", "clean_boundary": {"method": "r²SCAN", "crystal": "fcc", "sigma": 27, "disorientation_deg": 31.59, "energy_J_m2": 0.767, "excess_volume_A": 0.1, "work_of_separation_J_m2": 3.08, "roomiest_hole_radius_A": 1.9, "roomiest_hole_radius_in_the_bulk_A": 1.79, "repeat_in_coincidence_cells": 2, "found_by": "A search of 4,129 trials on interatomic potentials, ranked by the learned PET-MAD, varied the grains' slide, the boundary's number of atoms and its repeat, at the crystal's composition. r²SCAN relaxed the lowest candidates, and this is the lowest of those that ended soundly, or the simplest that ties with it. Another form lies within 3% of its energy."}, "in_the_perfect_crystal": [{"form": "in place of Cu", "r²SCAN": {"site_without_the_guest": {"neighbours": "12 Cu at a mean 2.53 Å", "Voronoi_volume_A3": 11.4}, "guest_to_neighbours_A": {"Cu": [2.53, 2.53, 2.53, 2.53, 2.53, 2.53, 2.53, 2.53, 2.53, 2.53, 2.53, 2.53]}, "guest_Voronoi_volume_A3": 11.4, "largest_move_of_the_host_A": 0.03, "guest_Bader_charge_e": -0.57}}], "at_the_boundary": [{"form": "in place of Cu, 1.4 Å from the plane", "such_places_per_nm2": 6.02, "r²SCAN": {"site_without_the_guest": {"neighbours": "11 Cu at a mean 2.49 Å", "Voronoi_volume_A3": 11.5}, "guest_to_neighbours_A": {"Cu": [2.44, 2.44, 2.44, 2.45, 2.47, 2.48, 2.48, 2.48, 2.49, 2.54, 2.54]}, "guest_Voronoi_volume_A3": 11.3, "largest_move_of_the_host_A": 0.05, "guest_Bader_charge_e": -0.55, "segregation_energy_eV": -0.28}}, {"form": "in place of Cu, 0.7 Å from the plane", "such_places_per_nm2": 6.02, "r²SCAN": {"site_without_the_guest": {"neighbours": "12 Cu at a mean 2.53 Å", "Voronoi_volume_A3": 11.3}, "guest_to_neighbours_A": {"Cu": [2.37, 2.37, 2.39, 2.4, 2.47, 2.47, 2.47, 2.54, 2.55, 2.59, 2.6]}, "guest_Voronoi_volume_A3": 11.1, "largest_move_of_the_host_A": 0.21, "guest_Bader_charge_e": -0.57, "segregation_energy_eV": -0.27}}, {"form": "in place of Cu, 3.1 Å from the plane", "such_places_per_nm2": 6.02, "r²SCAN": {"site_without_the_guest": {"neighbours": "11 Cu at a mean 2.49 Å", "Voronoi_volume_A3": 11.5}, "guest_to_neighbours_A": {"Cu": [2.38, 2.43, 2.43, 2.45, 2.46, 2.47, 2.49, 2.53, 2.54, 2.54, 2.54]}, "guest_Voronoi_volume_A3": 11.3, "largest_move_of_the_host_A": 0.08, "guest_Bader_charge_e": -0.54, "segregation_energy_eV": -0.25}}, {"form": "in place of Cu, 1.0 Å from the plane", "such_places_per_nm2": 6.02, "r²SCAN": {"site_without_the_guest": {"neighbours": "12 Cu at a mean 2.53 Å", "Voronoi_volume_A3": 11.4}, "guest_to_neighbours_A": {"Cu": [2.39, 2.39, 2.43, 2.43, 2.43, 2.43, 2.55, 2.55, 2.58, 2.59, 2.88, 2.89]}, "guest_Voronoi_volume_A3": 11.4, "largest_move_of_the_host_A": 0.13, "guest_Bader_charge_e": -0.56, "segregation_energy_eV": -0.24}}, {"form": "in place of Cu, 2.0 Å from the plane", "such_places_per_nm2": 6.02, "r²SCAN": {"site_without_the_guest": {"neighbours": "12 Cu at a mean 2.56 Å", "Voronoi_volume_A3": 11.7}, "guest_to_neighbours_A": {"Cu": [2.43, 2.43, 2.43, 2.48, 2.48, 2.54, 2.54, 2.59, 2.59, 2.62, 2.63, 3.0]}, "guest_Voronoi_volume_A3": 11.6, "largest_move_of_the_host_A": 0.09, "guest_Bader_charge_e": -0.57, "segregation_energy_eV": -0.19}}, {"form": "in place of Cu, 2.3 Å from the plane (the tightest site)", "such_places_per_nm2": 6.02, "r²SCAN": {"site_without_the_guest": {"neighbours": "12 Cu at a mean 2.50 Å", "Voronoi_volume_A3": 11.0}, "guest_to_neighbours_A": {"Cu": [2.41, 2.41, 2.43, 2.43, 2.44, 2.45, 2.49, 2.49, 2.52, 2.54, 2.55, 2.77]}, "guest_Voronoi_volume_A3": 10.9, "largest_move_of_the_host_A": 0.1, "guest_Bader_charge_e": -0.57, "segregation_energy_eV": -0.16}}, {"form": "in place of Cu, 3.0 Å from the plane (the roomiest site)", "such_places_per_nm2": 6.02, "r²SCAN": {"site_without_the_guest": {"neighbours": "13 Cu at a mean 2.64 Å", "Voronoi_volume_A3": 12.6}, "guest_to_neighbours_A": {"Cu": [2.51, 2.53, 2.54, 2.54, 2.55, 2.55, 2.56, 2.69, 2.7, 2.73, 2.74, 2.88, 2.91]}, "guest_Voronoi_volume_A3": 12.6, "largest_move_of_the_host_A": 0.12, "guest_Bader_charge_e": -0.54, "segregation_energy_eV": 0.15}}], "lowest_form": {"segregation_energy_eV": {"r²SCAN": -0.28, "PBEsol": -0.28, "RPBE": -0.23}, "agreement": "The methods agree on the sign. In r²SCAN, PBEsol and RPBE the boundary binds the guest. They span 0.05 eV, or 18% of the largest."}, "cohesion": {"method": "The cell is parted at the weakest cut that was found for the clean boundary (others may be as weak) by 13 Å of vacuum, with a dipole correction, and relaxed. The change in the work of separation is the guest's energy on the faces less that in its lowest form at the boundary (Rice and Wang's measure), so a positive one strengthens it and a negative one embrittles it. This is ideal brittle parting, with no plasticity, and it matters only as far as the guest gathers there. r²SCAN relaxed 4 of the potential's forms on the faces.", "lab_check": "This sort passed its lab check, of the sign of a guest's effect on cohesion in metals. Most of those measurements are loose, and the size of the change is unchecked.", "with_the_guest_in_its_lowest_form_on_or_just_under_either_face": {"form": "in place of Cu, in the outermost plane of a face", "r²SCAN": {"site_without_the_guest": {"neighbours": "7 Cu at a mean 2.49 Å"}, "guest_to_neighbours_A": {"Cu": [2.37, 2.37, 2.38, 2.38, 2.49, 2.5, 2.66]}, "largest_move_of_the_host_A": 0.08, "guest_Bader_charge_e": -0.6, "change_in_work_function_eV": 0.06, "segregation_energy_eV": -1.34}, "change_in_work_of_separation_eV_per_guest": {"r²SCAN": -1.06, "PBEsol": -0.91, "RPBE": -0.83}, "at_this_coverage": {"r²SCAN": {"J_m2": -0.17, "percent_of_the_clean_work": -5.5}}, "agreement": "The methods agree on the sign. In r²SCAN, PBEsol and RPBE it lowers the work of separation of the boundary. They span 0.23 eV, or 22% of the largest."}, "with_the_guest_left_where_that_cut_finds_it": {"form": "in place of Cu, 1.0 Å beneath the outermost plane of a face, though open to the vacuum", "r²SCAN": {"site_without_the_guest": {"neighbours": "8 Cu at a mean 2.54 Å"}, "guest_to_neighbours_A": {"Cu": [2.38, 2.41, 2.47, 2.48, 2.48, 2.51, 2.7, 2.76]}, "largest_move_of_the_host_A": 0.1, "guest_Bader_charge_e": -0.56, "change_in_work_function_eV": 0.01, "segregation_energy_eV": -0.97}, "change_in_work_of_separation_eV_per_guest": {"r²SCAN": -0.69, "PBEsol": -0.59, "RPBE": -0.51}, "at_this_coverage": {"r²SCAN": {"J_m2": -0.11, "percent_of_the_clean_work": -3.6}}, "agreement": "The methods agree on the sign. In r²SCAN, PBEsol and RPBE it lowers the work of this parting, which isn't the easiest. They span 0.18 eV, or 26% of the largest."}}, "structure": {"about": "The lowest form at the boundary, relaxed in r²SCAN, in Å, from the guest outwards. The boundary is normal to z.", "cell": [[7.585, 0.0, 0.0], [0.0, 13.138, 0.0], [0.0, 0.0, 24.966]], "atoms": "P 0.00 0.00 0.00; Cu -1.27 2.05 0.42; Cu 1.27 2.05 0.41; Cu -1.26 -1.32 1.62; Cu 1.26 -1.32 1.63; Cu 1.26 -1.92 -0.92; Cu 0.00 -0.46 -2.43; Cu -1.26 -1.92 -0.92; Cu 0.00 0.73 2.38; Cu 0.00 1.82 -1.70; Cu 2.54 0.00 -0.04; Cu -2.54 0.00 -0.04; Cu 0.00 -3.34 0.64; Cu -2.54 0.73 2.39; Cu 2.55 0.73 2.39; Cu -2.54 -0.47 -2.48; Cu -2.54 1.83 -1.75; Cu 2.55 -0.47 -2.48; Cu 2.55 1.83 -1.74; Cu 0.00 3.29 2.07; Cu 0.01 -2.88 -2.87; Cu 0.00 4.07 -0.66; Cu -1.25 1.17 -3.80; Cu 1.27 1.17 -3.80; Cu 2.52 -3.29 0.64; Cu -2.53 -3.29 0.64; Cu 0.00 -2.48 3.39; Cu 3.79 -1.34 1.64; Cu 3.79 2.08 0.40; Cu 3.79 -1.94 -0.93; Cu -1.26 -0.44 4.37; Cu 1.27 -0.44 4.37; Cu 2.52 3.28 2.07; Cu -2.53 3.28 2.07; Cu -1.26 2.14 3.99; Cu 1.27 2.15 3.99; Cu -1.25 3.65 -2.80; Cu -1.26 -4.42 -1.28; Cu 1.27 3.65 -2.80; Cu 1.27 -4.42 -1.28; Cu -1.25 -1.24 -4.45; Cu -2.52 -2.88 -2.87; Cu 1.27 -1.24 -4.45; Cu 2.53 -2.88 -2.87; Cu -2.52 4.06 -0.66; Cu 2.53 4.06 -0.66; Cu -2.52 -2.48 3.39; Cu 2.52 -2.48 3.39; Cu 1.26 -4.48 2.33; Cu -1.27 -4.48 2.33; Cu 1.27 5.24 1.08; Cu -1.26 5.24 1.08; Cu -3.79 1.17 -3.82; Cu 0.01 2.95 -4.88; Cu -3.79 -0.44 4.37; Cu 0.00 -5.86 0.34; Cu 0.01 0.42 -5.89; Cu -3.79 2.16 4.00; Cu -3.79 -4.44 -1.27; Cu -3.78 3.67 -2.81; Cu -3.78 -1.25 -4.47; Cu 1.26 4.64 3.65; Cu -1.27 4.64 3.65; Cu 0.01 1.26 5.96; Cu -1.25 -3.63 -4.88; Cu 1.27 -3.63 -4.88; Cu -2.51 2.95 -4.88; Cu 0.01 -5.32 -3.24; Cu 2.54 2.95 -4.88; Cu 3.79 -4.48 2.32; Cu -2.52 -5.84 0.35; Cu 2.53 -5.84 0.35; Cu -1.26 -2.91 5.54; Cu 1.27 -2.91 5.53; Cu -2.51 0.41 -5.89; Cu 2.54 0.41 -5.89; Cu 1.27 6.12 -1.64; Cu -1.26 6.12 -1.64; Cu 0.00 -4.74 4.45; Cu -3.79 5.24 1.07; Cu -2.52 1.26 5.96; Cu 2.54 1.26 5.96; Cu 0.01 -1.10 6.59; Cu 0.01 5.46 -3.88; Cu 0.00 3.69 5.60; Cu -2.52 -5.32 -3.24; Cu 2.54 -5.32 -3.24; Cu 0.02 -1.94 -6.52; Cu 2.53 -4.74 4.45; Cu -2.53 -4.74 4.45; Cu 3.79 4.64 3.64; Cu 0.00 -6.55 2.75; Cu -2.51 -1.10 6.59; Cu -2.51 5.46 -3.88; Cu 2.54 -1.10 6.59; Cu -3.78 -3.64 -4.87; Cu 2.54 5.46 -3.88; Cu -2.52 3.69 5.59; Cu 2.53 3.70 5.59; Cu -2.51 -1.94 -6.52; Cu 2.54 -1.94 -6.52; Cu -3.79 -2.90 5.52; Cu -3.79 6.10 -1.63; Cu -1.25 2.22 -6.95; Cu 1.28 2.22 -6.95; Cu -2.53 -6.55 2.75; Cu 2.53 -6.55 2.75; Cu -1.24 4.71 -5.96; Cu 1.28 4.71 -5.96; Cu 0.00 6.10 5.18; Cu -1.25 -6.01 -5.31; Cu 1.28 -6.01 -5.31; Cu -1.25 0.56 8.03; Cu 1.28 0.56 8.03; Cu 0.02 -4.38 -6.89; Cu -3.78 2.22 -6.95; Cu -1.25 -0.24 -8.12; Cu 1.28 -0.24 -8.12; Cu -1.25 2.94 7.60; Cu 1.28 2.94 7.60; Cu 2.53 6.10 5.17; Cu -2.53 6.10 5.18; Cu 0.01 -3.63 7.60; Cu -3.77 4.71 -5.96; Cu -2.51 -4.38 -6.89; Cu 2.55 -4.38 -6.89; Cu -1.26 -5.40 6.53; Cu 1.27 -5.40 6.53; Cu -2.52 -3.63 7.60; Cu 2.54 -3.63 7.60; Cu -3.78 -6.02 -5.31; Cu -3.78 0.56 8.03; Cu -3.78 -0.24 -8.12; Cu -1.24 -1.86 8.67; Cu 1.28 -1.86 8.67; Cu -3.78 2.94 7.60; Cu 0.02 4.06 -8.04; Cu -1.26 5.33 7.18; Cu 1.27 5.33 7.18; Cu -1.24 -2.83 -8.49; Cu 1.28 -2.83 -8.49; Cu 0.02 1.80 -9.09; Cu -3.79 -5.40 6.53; Cu -2.51 4.05 -8.03; Cu 2.55 4.05 -8.03; Cu -2.51 1.80 -9.09; Cu 2.55 1.80 -9.09; Cu -3.77 -1.86 8.67; Cu 0.02 6.35 -7.31; Cu -3.79 5.33 7.17; Cu -3.77 -2.83 -8.49; Cu 0.02 2.19 9.60; Cu -2.50 6.35 -7.31; Cu 2.55 6.35 -7.31; Cu 0.03 -0.22 10.02; Cu -2.51 2.19 9.60; Cu 2.55 2.19 9.60; Cu 0.02 -1.42 -10.12; Cu -2.50 -0.22 10.02; Cu 0.01 4.63 9.24; Cu 2.55 -0.22 10.02; Cu -1.24 -5.33 -8.84; Cu 1.29 -5.33 -8.84; Cu -2.51 -1.42 -10.12; Cu 2.55 -1.42 -10.12; Cu 0.01 -6.15 8.61; Cu -2.52 4.63 9.24; Cu 2.54 4.63 9.24; Cu -1.25 -4.34 9.67; Cu 1.28 -4.34 9.67; Cu -2.52 -6.15 8.61; Cu 2.54 -6.15 8.61; Cu -1.24 3.80 -10.17; Cu 1.29 3.80 -10.17; Cu -1.24 0.64 -10.84; Cu 1.29 0.64 -10.84; Cu -3.77 -5.33 -8.83; Cu 0.02 -2.51 10.75; Cu 0.02 -3.97 -10.41; Cu -3.78 -4.34 9.67; Cu -2.51 -2.51 10.75; Cu 2.55 -2.51 10.75; Cu 0.02 5.87 -9.73; Cu -2.51 -3.97 -10.41; Cu 2.55 -3.97 -10.41; Cu -3.77 3.80 -10.17; Cu -3.77 0.64 -10.84; Cu -2.51 5.87 -9.73; Cu 2.55 5.87 -9.73; Cu -1.24 1.24 11.55; Cu 1.29 1.24 11.55; Cu -1.25 3.74 11.21; Cu 1.28 3.74 11.21; Cu 0.02 2.60 -11.84; Cu -3.77 1.24 11.55; Cu -2.51 2.60 -11.84; Cu 2.55 2.60 -11.84; Cu -3.77 3.74 11.21; Cu -1.24 -2.77 -12.08; Cu 1.29 -2.77 -12.08; Cu 0.02 -0.70 12.45; Cu -1.25 6.33 10.84; Cu 1.28 6.33 10.84; Cu -2.51 -0.70 12.45; Cu 2.55 -0.70 12.45; Cu 0.02 -4.77 11.80; Cu -1.24 -5.93 -11.41; Cu 1.29 -5.93 -11.41; Cu -3.77 -2.77 -12.08; Cu -2.51 -4.77 11.81; Cu 2.55 -4.77 11.81; Cu -3.78 6.33 10.84; Cu 0.02 5.15 -12.13; Cu -3.77 -5.93 -11.41; Cu -2.51 5.15 -12.13; Cu 2.55 5.15 -12.13"}, "run_times": ["relaxations with the learned potential PET-MAD, which propose the guest's sites, 3 runs (108 to 216 atoms): 177 to 586 s each on 16 vCPUs (AMD EPYC).", "r²SCAN relaxation, 4 runs (108 to 109 atoms): 95 to 243 s each on 8 vCPUs (AMD EPYC).", "r²SCAN single point, with a search for lower electronic states, in the DFT code (108 atoms): 354 s on 16 vCPUs (AMD EPYC).", "r²SCAN single point, with a search for lower electronic states, in the DFT code (108 atoms): 32 s on one H200.", "PBEsol stresses of the perfect crystal, for its lattice, in the DFT code (1 atoms): 4 s on 16 vCPUs (AMD EPYC).", "PBEsol single point, with a search for lower electronic states, in the DFT code, 2 runs (108 atoms): 319 to 472 s each on 8 vCPUs (AMD EPYC).", "RPBE stresses of the perfect crystal, for its lattice, in the DFT code (1 atoms): 5 s on 16 vCPUs (AMD EPYC).", "RPBE single point, with a search for lower electronic states, in the DFT code, 2 runs (108 atoms): 466 to 474 s each on 8 vCPUs (AMD EPYC).", "r²SCAN relaxation, 13 runs (216 to 217 atoms): 123 to 525 s each on 16 vCPUs (AMD EPYC, AMD EPYC 9755, Intel Xeon).", "r²SCAN single point, with a search for lower electronic states, in the DFT code, 12 runs (216 to 217 atoms): 59 to 104 s each on one H100.", "PBEsol single point, with a search for lower electronic states, in the DFT code, 4 runs (216 atoms): 31 to 45 s each on one H100.", "PBEsol single point, with a search for lower electronic states, in the DFT code (216 atoms): 695 s on 16 vCPUs (AMD EPYC).", "RPBE single point, with a search for lower electronic states, in the DFT code, 4 runs (216 atoms): 31 to 41 s each on one H100.", "RPBE single point, with a search for lower electronic states, in the DFT code (216 atoms): 2,165 s on 16 vCPUs (Intel Xeon).", "r²SCAN relaxation, 5 runs (216 to 217 atoms): 14 to 15 s each on one H100.", "r²SCAN single point, with a search for lower electronic states, in the DFT code (216 atoms): 1,281 s on 32 vCPUs (AMD EPYC)."]}